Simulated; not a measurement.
{"property": "nucleation of a metal on a surface: a small cluster, flat against heaped", "metal": "Rh", "atoms": 5, "substrate": "α-cristobalite SiO₂(101) with 4.9 single silanols per nm²", "series": ["Rh clusters on α-cristobalite SiO₂(101) with 4.9 single silanols per nm², by the number of atoms", "Clusters of 5 atoms on α-cristobalite SiO₂(101) with 4.9 single silanols per nm², by the metal", "Clusters of 5 Rh atoms, by the substrate"], "slab": "The slab was cut from the bulk crystal, with two sheets of tetrahedra. Its lowest layers are held at the bulk's places, and their cut bonds are capped with H. Its top was annealed with the learned potential PET-MAD-S 1.6, and r²SCAN+rVV10 then chose among several forms. Its cell has 112 atoms.", "method": "Plane-wave PAW DFT, with a dipole correction, a 2×2 k-mesh and 0.03 eV of Gaussian smearing, from which the energies are extrapolated to none. r²SCAN+rVV10 (cutoff 570 eV) chose the structures. PBEsol (510 eV) and rev-vdW-DF2 (510 eV) relaxed those again wherever they give a value, with no wider search. All are on r²SCAN+rVV10's lattice. In the DFT code each final energy had a search for lower electronic states with collinear spins, which doesn't try every magnetic order. There is no spin–orbit, zero-point or thermal term, and no vibrations were calculated. The free atom is in each method's lowest state, which needn't be the real atom's.", "search": "The learned potentials PET-MAD-S v1.6.0 and PET-OMat-S v1.0.0 (with D3) and a third one relaxed 502 random, grown and altered starts, and any that split or came within 4.3 Å of its periodic image was dropped. r²SCAN+rVV10 at 450 eV on a 1×1 k-mesh shifted off Γ began to relax 20 of their low structures, and went on with 6, of which 4 had the full settings. A potential also chose some of the relaxations' steps, but every structure here ends on DFT's own forces (at most 0.06 eV/Å, or 0.08 in the other relaxed methods).", "definitions": "A cluster is heaped if an atom sits on top of others, or stands over 1.2 Å above one and clearly further from the slab, so an upright one counts. Any other is called flat, and can be tilted, puckered or even three-dimensional. Either may be a saddle. One under which a bond of the slab has parted counts apart, as reacted. Reactions, alloying and defects weren't searched for. But for their difference, the energies are of the lower of flat and heaped, and a positive binding is a gain.", "known_errors": "This method missed our own marks against measurements. In r²SCAN+rVV10, dimers' binding on metals had a median error of 47% (0.09 eV; always guessing the measured median gives 34%), too strong in 6 of 14, with the right sign in 10 of 11 changes over 0.1 eV. Lone atoms' binding, nearly all on metals, had a median error of 26% (0.53 eV; always guessing the measured median gives 15%), too strong in 21 of 26, with the right sign in 48 of 62 changes over 0.1 eV. Whether the flat cluster of six is the lower gave the observed wetting in 50 of 59 pairs, and wrongly said 'wets' in 9 and 'does not wet' in 0, while guessing that metals alone are wetted gets 50. No nitride, silica or passivated face was among these. A search of twice the effort from another seed, on 25 random pairs of this sort, ended over 0.1 eV lower for 8 of 129 structures and as much higher for 1 (by at most 1.2 eV, or 11% of that one's binding against free atoms). It found 6 forms that the first hadn't, and missed 3. With a denser mesh (and a metal one layer thicker) or a wider sheet, the binding per atom of 12 clusters of four against free atoms moved by at most 0.09 eV (2%). Heaped less flat moved by at most 0.11 eV (10% of its mean size), but for one case whose new search missed the lowest heap, by 2.0 eV.", "doubts": ["Some of these results are doubtful; see the notes after them."], "energies_eV": {"heaped less flat, for the whole cluster (positive if flat is lower)": {"r²SCAN+rVV10": -1.03}, "binding per atom, against lone adatoms": {"r²SCAN+rVV10": 1.69, "PBEsol": 1.91, "rev-vdW-DF2": 1.93}, "binding of the last atom, against a lone adatom": {"r²SCAN+rVV10": 2.39, "PBEsol": 2.71, "rev-vdW-DF2": 2.68}, "energy per atom over the bulk metal": {"r²SCAN+rVV10": 2.83, "PBEsol": 2.93, "rev-vdW-DF2": 2.75}, "binding per atom, against free atoms": {"r²SCAN+rVV10": 2.96, "PBEsol": 3.75, "rev-vdW-DF2": 3.36}, "binding against two clusters, of 3 and 2 atoms": {"r²SCAN+rVV10": 3.51, "rev-vdW-DF2": 3.85}}, "agreement_on_the_sign": {"binding per atom, against lone adatoms": "all 3 methods agree"}, "changes_of_form": ["In PBEsol the flat cluster became heaped.", "In rev-vdW-DF2 the flat cluster became heaped."], "reacted_over_the_lowest_intact_in_r²SCAN+rVV10_eV": -1.2, "structures_in_r²SCAN+rVV10": {"surface_cell_ang": [[12.86, 0.0], [-2.05, 12.69]], "flat": {"shape": "three-dimensional", "raised_atoms": 0, "distances_between_neighbours_ang": [2.38, 2.42, 2.43, 2.45, 2.5, 2.57, 2.57], "each_atom's_nearest_in_the_slab_ang": ["O 3.51", "O 2.11, Si 2.24", "O 2.24", "O 2.27", "O 2.28"], "heights_over_the_clean_slab's_highest_atom_but_H_ang": [1.47, 1.06, 0.74, 1.31, 0.74], "largest_move_of_a_slab_atom_but_H_ang": 0.99, "bader_charge_e": 0.04, "atoms'_Hirshfeld_moments_muB": [1.6, 0.9, 1.4, 1.4, 1.6], "moment_of_the_cell_muB": 7.0, "highest_filled_and_lowest_empty_level_on_the_mesh_from_the_vacuum_eV": [-4.45, -3.7], "binding_within_the_cluster_lifted_off_and_frozen_eV": 11.53, "binding_of_that_frozen_cluster_to_the_slab_eV": 2.25, "distance_to_its_periodic_image_ang": 8.2, "atoms_from_its_middle_ang": ["Rh -0.10 -0.89 0.40", "Rh -2.59 -0.39 -0.01", "Rh -0.90 1.31 -0.32", "Rh 1.46 1.15 0.25", "Rh 2.14 -1.19 -0.32"], "nearest_slab_atoms_ang": ["O -4.02 -1.30 -1.25", "O -1.68 1.18 -2.42", "Si -2.91 -0.05 -2.20", "O 2.78 2.13 -1.32", "O 2.20 -2.23 -2.35", "H -3.77 -2.24 -1.34", "H 3.73 2.22 -1.11", "Si -0.55 1.84 -3.36", "Si 0.88 -3.22 -2.45", "O 3.30 0.14 -3.01", "Si 3.19 -1.42 -3.39", "Si 2.47 1.52 -2.83", "O 0.60 -4.00 -1.06", "O 0.92 1.21 -3.11", "H -5.75 -1.04 -1.03", "O -4.19 0.84 -2.73"]}, "heaped": {"shape": "three-dimensional", "raised_atoms": 2, "distances_between_neighbours_ang": [2.43, 2.43, 2.44, 2.45, 2.47, 2.48, 2.5, 2.5, 2.58], "each_atom's_nearest_in_the_slab_ang": ["H 4.06", "O 2.23", "O 2.18, H 2.50", "H 2.83", "O 2.29, H 2.45"], "heights_over_the_clean_slab's_highest_atom_but_H_ang": [3.0, 1.35, 1.13, 2.28, 0.8], "largest_move_of_a_slab_atom_but_H_ang": 0.35, "bader_charge_e": 0.06, "atoms'_Hirshfeld_moments_muB": [0.0, 0.9, 0.6, 0.7, 0.8], "moment_of_the_cell_muB": 3.0, "highest_filled_and_lowest_empty_level_on_the_mesh_from_the_vacuum_eV": [-3.88, -3.46], "binding_within_the_cluster_lifted_off_and_frozen_eV": 12.66, "binding_of_that_frozen_cluster_to_the_slab_eV": 2.15, "distance_to_its_periodic_image_ang": 9.1, "atoms_from_its_middle_ang": ["Rh 0.39 -0.29 1.29", "Rh -0.15 1.41 -0.36", "Rh 1.93 0.08 -0.58", "Rh -1.93 -0.08 0.56", "Rh -0.24 -1.11 -0.91"], "nearest_slab_atoms_ang": ["O 3.49 -0.41 -2.02", "O -0.52 2.80 -2.07", "O -0.89 -1.56 -3.06", "H -2.25 -2.51 -0.85", "H 2.46 2.40 -1.36", "H 4.43 -0.26 -1.79", "H -0.62 3.75 -1.92", "O -2.41 -3.15 -1.58", "Si 0.15 -0.74 -4.01", "Si -2.20 -2.54 -3.06", "Si -0.69 2.16 -3.57", "Si 3.17 -1.02 -3.52"]}, "reacted": {"shape": "three-dimensional", "distances_between_neighbours_ang": [2.37, 2.39, 2.44, 2.44, 2.49, 2.53, 2.53, 2.61], "each_atom's_nearest_in_the_slab_ang": ["H 1.71, O 2.34", "O 2.07", "O 2.36", "H 1.65, O 2.28", "H 3.15"], "heights_over_the_clean_slab's_highest_atom_but_H_ang": [1.53, 1.4, 0.97, 1.22, 3.04], "slab_bonds_parted": {"H–O": 1}, "largest_move_of_a_slab_atom_but_H_ang": 0.45, "bader_charge_e": 0.73, "atoms'_Hirshfeld_moments_muB": [1.2, 1.4, 1.0, 0.8, 0.5], "moment_of_the_cell_muB": 5.0, "highest_filled_and_lowest_empty_level_on_the_mesh_from_the_vacuum_eV": [-4.22, -3.59], "distance_to_its_periodic_image_ang": 9.7, "atoms_from_its_middle_ang": ["Rh 0.70 -1.64 -0.11", "Rh -1.54 -0.81 -0.23", "Rh -0.77 1.39 -0.66", "Rh 1.58 0.79 -0.41", "Rh 0.04 0.27 1.41"], "nearest_slab_atoms_ang": ["H 1.47 -0.62 -1.25", "O -3.01 -0.86 -1.69", "O 2.87 2.00 -1.85", "O 0.97 -3.55 -1.44", "O -1.42 1.11 -2.92", "H 0.24 -4.15 -1.27", "H 3.79 2.12 -1.59", "H -2.75 -3.16 -1.80", "Si -2.67 0.00 -2.99", "Si 1.13 -3.04 -3.01", "Si 2.66 1.54 -3.43", "Si -0.35 1.83 -3.91", "O 1.13 1.18 -3.72"]}}, "lone_adatom": {"binding_against_the_free_atom_eV": {"r²SCAN+rVV10": 1.27, "PBEsol": 1.84, "rev-vdW-DF2": 1.43}, "in_r²SCAN+rVV10": {"each_atom's_nearest_in_the_slab_ang": ["H 1.94, O 2.20, O 2.29, O 2.39"], "heights_over_the_clean_slab's_highest_atom_but_H_ang": [0.27], "largest_move_of_a_slab_atom_but_H_ang": 0.42, "bader_charge_e": 0.1, "atoms'_Hirshfeld_moments_muB": [1.0], "moment_of_the_cell_muB": 1.0, "highest_filled_and_lowest_empty_level_on_the_mesh_from_the_vacuum_eV": [-3.92, -2.16]}}, "free_atom's_unpaired_electrons": {"r²SCAN+rVV10": 3.0, "PBEsol": 3.0, "rev-vdW-DF2": 3.0, "HSE06+D3(BJ)": 3.0}, "bulk_metal_cohesive_energy_eV": {"r²SCAN+rVV10": 5.79, "PBEsol": 6.67, "rev-vdW-DF2": 6.11}, "clean_slab_in_r²SCAN+rVV10": {"band_edges_from_the_vacuum_on_a_2x2_mesh_through_Gamma_eV": [-8.31, -1.59]}, "other_runs": "Those of the lone adatom, the clean slab and the other references are in this pair's record of two atoms, and each smaller cluster's in its own.", "notes_on_the_results": {"doubts": ["Under the lone adatom, a slab atom over 4.5 Å away moved by 1.4 Å, so its energy may include a change of the surface itself.", "Under the heaped cluster of 4, a slab atom over 4.5 Å away moved by 0.4 Å, so its energy may include a change of the surface itself.", "Under the heaped cluster, a slab atom over 4.5 Å away moved by 1.3 Å, so its energy may include a change of the surface itself.", "The lone adatom is only metastable. A separate search found one that stretches or opens a bond of the surface, and is more strongly bound by 0.80 eV in PBEsol (30% of its binding), 0.88 eV in rev-vdW-DF2 (38% of its binding) and 0.94 eV in r²SCAN+rVV10 (42% of its binding).", "With 2, 3, 4 and 5 Rh a reacted structure lies lower in r²SCAN+rVV10, so the intact ones that the energies use are only metastable."]}, "run_times": ["relaxations with a learned potential, and not DFT, 5 runs (117 atoms): 1 to 39 s each on one shared H100.", "search for a cluster's structures on the learned potential PET-MAD-S v1.6.0 (117 atoms): 1,672 s on 8 vCPUs (AMD EPYC).", "search for a cluster's structures on the learned potential PET-OMat-S v1.0.0 (117 atoms): 1,483 s on 8 vCPUs (AMD EPYC).", "r²SCAN+rVV10 points of a first look at a cluster, in the DFT code, 11 runs (117 atoms): 164 to 679 s each on 8 vCPUs (AMD EPYC, Intel Xeon).", "r²SCAN+rVV10 points of a first look at a cluster (first steps chosen on PET-MAD-S v1.6.0, corrected to them), in the DFT code, 5 runs (117 atoms): 158 to 843 s each on 8 vCPUs (AMD EPYC, Intel Xeon).", "r²SCAN+rVV10 points of a first look at a cluster (first steps chosen on PET-OMat-S v1.0.0, corrected to them), in the DFT code, 4 runs (117 atoms): 235 to 734 s each on 8 vCPUs (AMD EPYC, Intel Xeon).", "r²SCAN+rVV10 points that relax a cluster, in the DFT code, 4 runs (117 atoms): 163 to 356 s each on 8 vCPUs (AMD EPYC, Intel Xeon).", "r²SCAN+rVV10 points that relax a cluster (first steps chosen on PET-MAD-S v1.6.0, corrected to them), in the DFT code, 2 runs (117 atoms): 320 to 467 s each on 8 vCPUs (AMD EPYC).", "r²SCAN+rVV10 points that relax a cluster, with the search for lower states, in the DFT code, 3 runs (117 atoms): 891 to 1,870 s each on 16 vCPUs (AMD EPYC, Intel Xeon).", "r²SCAN+rVV10 points that relax a cluster, with the search for lower states (first steps chosen on PET-MAD-S v1.6.0, corrected to them), in the DFT code (117 atoms): 609 s on 16 vCPUs (AMD EPYC).", "PBEsol points that relax a cluster, with the search for lower states, in the DFT code, 3 runs (117 atoms): 387 to 2,155 s each on 16 vCPUs (AMD EPYC, Intel Xeon).", "rev-vdW-DF2 points that relax a cluster, with the search for lower states, in the DFT code, 3 runs (117 atoms): 492 to 1,000 s each on 16 vCPUs (AMD EPYC, Intel Xeon).", "r²SCAN+rVV10 single points of a cluster lifted off its slab, with the search for lower states, in the DFT code, 2 runs (5 atoms): 280 to 360 s each on 8 vCPUs (AMD EPYC)."]}